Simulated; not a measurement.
{"series": "Wet etching by OH⁻, with 3 further water molecules: MF₃–OM(OH)₃", "what_changes": "the element M", "about": "These values are gathered from the members' own records, and the series may have further members that aren't given here. A pair of members is compared in the methods that have both. The methods disagree on it if two put it in opposite orders, each by more than any stated margin, and it's otherwise too close to tell if one is within that margin. Signs are counted likewise. A percentage is null where the mean size is within the margin. Agreement between methods doesn't show that they're right.", "quantities": [{"quantity": "the free-energy barrier at 25 °C, in kJ/mol, as the largest rise from the separate reactants, their complex or an intermediate", "methods_and_checks": ["Each cluster is a free molecule, whose name gives the bond that breaks after a dash, or as atoms 1 and 2 of its SMILES, and one step's rate isn't a film's etch rate. The functionals' values are def2-TZVPD single points by PySCF 2.15.1, in SMD water unless another continuum is named, on B3LYP-D4's structures, which a learned potential proposed, and with B3LYP-D4's vibrations. Any CCSD(T) is Psi4 1.11's DLPNO, with MP2's correction to the basis limit and ωB97M-V's solvation. The separate reactants are the cluster alone, and the etchant with its waters, each at 1 mol/L but for water, which is pure. Every method's barrier is along the path whose top is the lowest found by ωB97M-V, though it may start from a minimum beside that path, and every method's highest free energy is on that same path, which needn't be the lowest by the other methods. These calculations missed their check against measurements. ωB97M-V's barriers are 13 kJ/mol (17%) off on average for molecules in water, and order 49 of 53 clearly different pairs rightly, but its differences are about as far off as the measured ones are large. Against films' etch rates it's 27 kJ/mol (30%) off for Si, Ge and their compounds, and 44 (54%) too low for metals' oxides. It orders only 24 of 35 clear pairs of films rightly, and wrongly makes nitride faster than silica in dilute HF, and Ge slower than Si in H₂O₂.", "Water's own path also runs in such a bath, so a barrier above water's doesn't mean that this etchant slows the step.", {"for": ["SnF₃–OSn(OH)₃", "TiF₃–OTi(OH)₃", "ZrF₃–OZr(OH)₃", "HfF₃–OHf(OH)₃"], "about": "A metal starts with at most four neighbours here, fewer than it has in many solids, and so may react far more easily than its film. Its levels include its uptake of water, which is taken to be fast, so they aren't like for like with a nonmetal's. It can take up only the case's own few waters, which it shares with any second metal, so it may still have too few."}], "members": [{"member": "SiF₃–OSi(OH)₃", "note": "Associative. Its record lists a doubt.", "ωB97M-V": 69.9, "PBE0-D3(BJ)": 68.9, "r²SCAN-D4": 58.2, "LC-ωPBE-D3(BJ)": 64.9, "CCSD(T)": 84.6, "ωB97M-V in C-PCM": 77.0}, {"member": "SnF₃–OSn(OH)₃", "note": "Hydrolysis.", "ωB97M-V": 69.5, "PBE0-D3(BJ)": 68.1, "r²SCAN-D4": 73.2, "LC-ωPBE-D3(BJ)": 73.2, "ωB97M-V in C-PCM": 76.6}, {"member": "TiF₃–OTi(OH)₃", "note": "Hydrolysis. Its record lists a doubt.", "ωB97M-V": 28.0, "PBE0-D3(BJ)": 31.7, "r²SCAN-D4": 30.4, "LC-ωPBE-D3(BJ)": 28.7, "ωB97M-V in C-PCM": 41.1}, {"member": "ZrF₃–OZr(OH)₃", "note": "Hydrolysis.", "ωB97M-V": 61.7, "PBE0-D3(BJ)": 56.5, "r²SCAN-D4": 57.8, "LC-ωPBE-D3(BJ)": 64.5, "ωB97M-V in C-PCM": 78.7}, {"member": "HfF₃–OHf(OH)₃", "note": "Hydrolysis.", "ωB97M-V": 66.6, "PBE0-D3(BJ)": 62.1, "r²SCAN-D4": 62.9, "LC-ωPBE-D3(BJ)": 69.7, "ωB97M-V in C-PCM": 79.6}], "agreement": {"margin": 4.0, "all methods": {"on_each_member's_sign": {"agree": 5, "disagree": 0}, "on_each_pair's_order": {"agree": 4, "disagree": 1, "too_close_to_tell": 5}}, "PBE0-D3(BJ) against ωB97M-V": {"on_each_member's_sign": {"agree": 5, "disagree": 0}, "on_each_pair's_order": {"agree": 7, "disagree": 0, "too_close_to_tell": 3}, "mean_difference": -1.68, "mean_absolute_difference_as_percent_of_the_mean_size": 5.3, "mean_absolute_difference_in_changes_between_members_as_percent_of_their_mean_size": 23.3}, "r²SCAN-D4 against ωB97M-V": {"on_each_member's_sign": {"agree": 5, "disagree": 0}, "on_each_pair's_order": {"agree": 6, "disagree": 0, "too_close_to_tell": 4}, "mean_difference": -2.64, "mean_absolute_difference_as_percent_of_the_mean_size": 8.6, "mean_absolute_difference_in_changes_between_members_as_percent_of_their_mean_size": 40.5}, "LC-ωPBE-D3(BJ) against ωB97M-V": {"on_each_member's_sign": {"agree": 5, "disagree": 0}, "on_each_pair's_order": {"agree": 6, "disagree": 0, "too_close_to_tell": 4}, "mean_difference": 1.06, "mean_absolute_difference_as_percent_of_the_mean_size": 5.2, "mean_absolute_difference_in_changes_between_members_as_percent_of_their_mean_size": 21.6}, "ωB97M-V in C-PCM against ωB97M-V": {"on_each_member's_sign": {"agree": 5, "disagree": 0}, "on_each_pair's_order": {"agree": 4, "disagree": 0, "too_close_to_tell": 6}, "mean_difference": 11.5, "mean_absolute_difference_as_percent_of_the_mean_size": 19.4, "mean_absolute_difference_in_changes_between_members_as_percent_of_their_mean_size": 28.2}}}, {"quantity": "the path's highest free energy above the separate reactants at 25 °C, in kJ/mol", "methods_and_checks": ["Each cluster is a free molecule, whose name gives the bond that breaks after a dash, or as atoms 1 and 2 of its SMILES, and one step's rate isn't a film's etch rate. The functionals' values are def2-TZVPD single points by PySCF 2.15.1, in SMD water unless another continuum is named, on B3LYP-D4's structures, which a learned potential proposed, and with B3LYP-D4's vibrations. Any CCSD(T) is Psi4 1.11's DLPNO, with MP2's correction to the basis limit and ωB97M-V's solvation. The separate reactants are the cluster alone, and the etchant with its waters, each at 1 mol/L but for water, which is pure. Every method's barrier is along the path whose top is the lowest found by ωB97M-V, though it may start from a minimum beside that path, and every method's highest free energy is on that same path, which needn't be the lowest by the other methods. These calculations missed their check against measurements. ωB97M-V's barriers are 13 kJ/mol (17%) off on average for molecules in water, and order 49 of 53 clearly different pairs rightly, but its differences are about as far off as the measured ones are large. Against films' etch rates it's 27 kJ/mol (30%) off for Si, Ge and their compounds, and 44 (54%) too low for metals' oxides. It orders only 24 of 35 clear pairs of films rightly, and wrongly makes nitride faster than silica in dilute HF, and Ge slower than Si in H₂O₂.", "Water's own path also runs in such a bath, so a barrier above water's doesn't mean that this etchant slows the step.", {"for": ["SnF₃–OSn(OH)₃", "TiF₃–OTi(OH)₃", "ZrF₃–OZr(OH)₃", "HfF₃–OHf(OH)₃"], "about": "A metal starts with at most four neighbours here, fewer than it has in many solids, and so may react far more easily than its film. Its levels include its uptake of water, which is taken to be fast, so they aren't like for like with a nonmetal's. It can take up only the case's own few waters, which it shares with any second metal, so it may still have too few."}], "members": [{"member": "SiF₃–OSi(OH)₃", "ωB97M-V": -19.4, "PBE0-D3(BJ)": -14.4, "r²SCAN-D4": -21.7, "LC-ωPBE-D3(BJ)": -13.8, "CCSD(T)": 1.2, "ωB97M-V in C-PCM": -17.0}, {"member": "SnF₃–OSn(OH)₃", "ωB97M-V": -179.3, "PBE0-D3(BJ)": -155.5, "r²SCAN-D4": -182.6, "LC-ωPBE-D3(BJ)": -166.8, "ωB97M-V in C-PCM": -202.5}, {"member": "TiF₃–OTi(OH)₃", "ωB97M-V": -64.6, "PBE0-D3(BJ)": -46.4, "r²SCAN-D4": -58.9, "LC-ωPBE-D3(BJ)": -52.8, "ωB97M-V in C-PCM": -72.8}, {"member": "ZrF₃–OZr(OH)₃", "ωB97M-V": -105.1, "PBE0-D3(BJ)": -75.2, "r²SCAN-D4": -97.1, "LC-ωPBE-D3(BJ)": -91.0, "ωB97M-V in C-PCM": -156.0}, {"member": "HfF₃–OHf(OH)₃", "ωB97M-V": -126.0, "PBE0-D3(BJ)": -94.7, "r²SCAN-D4": -116.2, "LC-ωPBE-D3(BJ)": -112.8, "ωB97M-V in C-PCM": -179.7}], "agreement": {"margin": 4.0, "all methods": {"on_each_member's_sign": {"agree": 4, "disagree": 0, "too_close_to_tell": 1}, "on_each_pair's_order": {"agree": 10, "disagree": 0}}, "PBE0-D3(BJ) against ωB97M-V": {"on_each_member's_sign": {"agree": 5, "disagree": 0}, "on_each_pair's_order": {"agree": 10, "disagree": 0}, "mean_difference": 21.6, "mean_absolute_difference_as_percent_of_the_mean_size": 21.9, "mean_absolute_difference_in_changes_between_members_as_percent_of_their_mean_size": 16.9}, "r²SCAN-D4 against ωB97M-V": {"on_each_member's_sign": {"agree": 5, "disagree": 0}, "on_each_pair's_order": {"agree": 10, "disagree": 0}, "mean_difference": 3.58, "mean_absolute_difference_as_percent_of_the_mean_size": 5.9, "mean_absolute_difference_in_changes_between_members_as_percent_of_their_mean_size": 9.6}, "LC-ωPBE-D3(BJ) against ωB97M-V": {"on_each_member's_sign": {"agree": 5, "disagree": 0}, "on_each_pair's_order": {"agree": 10, "disagree": 0}, "mean_difference": 11.4, "mean_absolute_difference_as_percent_of_the_mean_size": 11.6, "mean_absolute_difference_in_changes_between_members_as_percent_of_their_mean_size": 4.8}, "ωB97M-V in C-PCM against ωB97M-V": {"on_each_member's_sign": {"agree": 5, "disagree": 0}, "on_each_pair's_order": {"agree": 10, "disagree": 0}, "mean_difference": -26.7, "mean_absolute_difference_as_percent_of_the_mean_size": 28.0, "mean_absolute_difference_in_changes_between_members_as_percent_of_their_mean_size": 40.6}}}]}